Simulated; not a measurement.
{"series": "Thermal ALD from WOF4 and SiH4", "what_changes": "the film or its face", "about": "These values are gathered from the members' own records, and the series may have further members that aren't given here. A pair of members is compared in the methods that have both. The methods disagree on it if two put it in opposite orders, each by more than any stated margin, and it's otherwise too close to tell if one is within that margin. Signs are counted likewise. A percentage is null where the mean size is within the margin. Agreement between methods doesn't show that they're right.", "quantities": [{"quantity": "the lowest temperature at which the film grows, limited or not, in K", "methods_and_checks": ["Our own mean-field simulations of thermal ALD on one face of the film, every 25 °C from 50 to 650 °C, with rate constants from plane-wave DFT: rev-vdW-DF2's structures and vibrations, and each functional's single points. Doses are 10 Pa of the precursor for 2 s and 100 Pa of each co-reactant for 10 s. optB88-vdW is close kin to rev-vdW-DF2, and RPBE has no dispersion, which can give a molecule a false barrier to landing. The model has only the film's own surface and buries free carbon only where a quantity says so, so it can miss the decomposition that ends a real window. It assumes that by-products never return, so that an uphill cycle can run, that a dose of Si or B limits itself, and that just one layer of a compound film can react in a cycle, and mixes freely. It also assumes that H and a co-reactant's own species don't crowd the precursor's, though in DFT's layers they do. Many windows rest on that, so a note gives rev-vdW-DF2's value with shared crowding where it differs. Each cycle has its own list of steps, whose choice can change a carbon-bearing precursor's growth hundreds of times, and decide whether there is any. A full layer can jam, since a step's products need their whole size in it, which can give a false lack of growth. Growth can be very sensitive to those sizes: making one residue 7% smaller cut one cycle's a hundredfold, and giving fragments that differ only in H their own sizes, in place of one, moved some onsets by over 200 K, in several functionals alike. Growth counts as the film's where it's near its composition, the precursor doesn't go on depositing with its residues, and no one foreign solid stays favoured, with over one atom a nm² of its foreign elements on the face, through all the doses (in unlimited growth, the precursor's) of the last cycle, or of most of the last ones where they swing. One usually is after some dose, so a real film may be impure. Growth doesn't count as self-limited where a longer dose of the precursor, or of a co-reactant with Al or Zn, was found to raise the deposit steeply, to several layers. All four functionals put every checked deposition from a halide, a carbonyl or RuO4 too far uphill, by about half of its enthalpy's mean size, so a lack of growth, or etching, may be false even where they agree. This model missed our pass mark against published processes (70% of each outcome right, and temperatures within 50 K, better than guessing their median and 75% in order). So did an earlier version, whose cases guided its changes. It ran at its own doses, on flat faces, and is fitted to no case, but wasn't built blind to any. Growth counted, self-limited or not, at any temperature that the paper tried, unless one foreign solid stayed favoured. The figures are rev-vdW-DF2's. Its new cases are too few for a pass. Of 6 processes that grew the metal, it grew it in 3, but all of those are just old cases with one more dose. In 6 that grew an oxide or a nitride, it grew no metal, but nothing else either. For 7 precursors, its temperatures of decomposition were a mean 219 K from the published ones (42% of the absolute temperature; +162 K with its sign), or 120 K (23%; +40 K) if their carbon can become graphite, against 85 K for guessing their median. Many of the published ones are only upper bounds, and one is disputed. On the old cases, which are no test of the changes, it grew the metal in 19 of the 24 that did (RPBE in 4, and rev-vdW-DF2 in 2 if every adsorbate crowds every other), and wrongly in 3 of the 11 that didn't. It was off by 78 K (16%; +58 K) in 18 lowest reported temperatures of growth, against 47 K for guessing, and by 267 K (50%; +255 K) in 8 of decomposition, or 126 K (24%; +37 K) with graphite, against 86 K. Temperatures outside 50 to 650 °C count as those ends, and without graphite 9 of the 15 precursors didn't decompose below 650 °C. Most of the processes that grew the metal burn the ligands of Ru, Rh or Ir, and none confirms the model's growth from a chloride, or of a silicide or an aluminide. The model also missed our pass mark on published processes for Co, Cu, Ni, Pt, W and four nitrides, with no silicide or aluminide among them. They were listed beforehand, but the model was then changed after runs on closely related cycles, and a few weren't calculated. In rev-vdW-DF2 it grew the metal in 13 of 15 that did (7 if every adsorbate crowds every other, and 4 in RPBE), though two of those were only a Cu precursor's own decomposition. The count stayed at 13 until more of nitrogen's steps were added, which made it 14, but that came after these results had been seen, so the gain is no test. It grew the metal in just 2 of 12 more that had been set aside as poorer tests. It grew a conducting nitride in 2 of 10 that did, and only from 450 °C. Of 28 that gave an oxide, another nitride or nothing, it wrongly grew the conductor in 11 (4 with that crowding), and nothing in 14. With O₂ or O₃ as the only co-reactant, all 12 processes of Co, Cu, Ni and W really gave oxides, but it gave the metal in 7. It was off by a mean 122 K (23% of the absolute temperature; +89 K with its sign) in 11 lowest reported temperatures of growth, most of all on the nitrides, against 79 K for guessing their median. In 11 temperatures of decomposition, many only bounds and none on Cu or Ni, it was off by 264 K (51%; +264 K), or 135 K (26%; +84 K) with graphite, against 66 K. Those figures count as 650 °C the 2 that didn't grow below that, and the 7 that didn't decompose (1 with graphite)."], "members": [{"member": "W(110)", "note": "With shared crowding, 873 K. The cycles already deposit from 398 K in rev-vdW-DF2 (solid WSi2), 498 K in r²SCAN+rVV10 (solid SiO2), 423 K in optB88-vdW (solid SiO2) and 398 K in RPBE (solid WSi2), and only the favouring of that solid keeps this from counting. How much of it would form wasn't calculated. At 300 °C rev-vdW-DF2 favours solid WSi2 after SiH4, by 0.75 eV an atom. The model keeps such atoms on top, for another dose to remove, so a real film may be less pure, or that solid. SiO or WO2F2 leaves as fast as its vapour pressure in the model allows at 100 to 150 and 550 to 650 °C in rev-vdW-DF2; 200 to 275 °C in r²SCAN+rVV10; 150 to 225 and 550 to 650 °C in optB88-vdW. That rate is an upper bound, and the pressure can be several powers of ten off, so any etching, onset or end of growth there is unsure. At 100 to 125 °C in rev-vdW-DF2 the cycles don't settle, but swing, and their mean is given. Such swings need the model's uniform layer, and may not be real. Near or below the simulated amounts of O*, DFT's layers rebuild the face or react, so their saturation is unsure, and a real face may go on reacting.", "rev-vdW-DF2": 448.0, "r²SCAN+rVV10": 548.0, "optB88-vdW": 498.0, "RPBE": 448.0}, {"member": "tetragonal WSi₂(112)", "note": "None up to 923 K in r²SCAN+rVV10 and RPBE. With shared crowding, none. The cycles already deposit from 848 K in rev-vdW-DF2 (solid SiO2) and 848 K in optB88-vdW (solid SiO2), and only the favouring of that solid keeps this from counting. How much of it would form wasn't calculated. SiO leaves as fast as its vapour pressure in the model allows at 550 to 600 °C in rev-vdW-DF2; 550 to 650 °C in optB88-vdW. That rate is an upper bound, and the pressure can be several powers of ten off, so any etching, onset or end of growth there is unsure. Near or below the simulated amounts of F*, O* and Si*, DFT's layers rebuild the face or react, so their saturation is unsure, and a real face may go on reacting.", "rev-vdW-DF2": 898.0, "optB88-vdW": 923.0}], "agreement": {"margin": 25.0, "all methods but RPBE": {"on_each_member's_sign": {"agree": 2, "disagree": 0}, "on_each_pair's_order": {"agree": 1, "disagree": 0}}, "all methods": {"on_each_member's_sign": {"agree": 2, "disagree": 0}, "on_each_pair's_order": {"agree": 1, "disagree": 0}}, "optB88-vdW against rev-vdW-DF2": {"on_each_member's_sign": {"agree": 2, "disagree": 0}, "on_each_pair's_order": {"agree": 1, "disagree": 0}, "mean_difference": 37.5, "mean_absolute_difference_as_percent_of_the_mean_size": 5.6, "mean_absolute_difference_in_changes_between_members_as_percent_of_their_mean_size": 5.6}}}, {"quantity": "the width of the film's window of self-limited growth up to 400 °C, in K (25 for each temperature in it)", "methods_and_checks": ["Our own mean-field simulations of thermal ALD on one face of the film, every 25 °C from 50 to 650 °C, with rate constants from plane-wave DFT: rev-vdW-DF2's structures and vibrations, and each functional's single points. Doses are 10 Pa of the precursor for 2 s and 100 Pa of each co-reactant for 10 s. optB88-vdW is close kin to rev-vdW-DF2, and RPBE has no dispersion, which can give a molecule a false barrier to landing. The model has only the film's own surface and buries free carbon only where a quantity says so, so it can miss the decomposition that ends a real window. It assumes that by-products never return, so that an uphill cycle can run, that a dose of Si or B limits itself, and that just one layer of a compound film can react in a cycle, and mixes freely. It also assumes that H and a co-reactant's own species don't crowd the precursor's, though in DFT's layers they do. Many windows rest on that, so a note gives rev-vdW-DF2's value with shared crowding where it differs. Each cycle has its own list of steps, whose choice can change a carbon-bearing precursor's growth hundreds of times, and decide whether there is any. A full layer can jam, since a step's products need their whole size in it, which can give a false lack of growth. Growth can be very sensitive to those sizes: making one residue 7% smaller cut one cycle's a hundredfold, and giving fragments that differ only in H their own sizes, in place of one, moved some onsets by over 200 K, in several functionals alike. Growth counts as the film's where it's near its composition, the precursor doesn't go on depositing with its residues, and no one foreign solid stays favoured, with over one atom a nm² of its foreign elements on the face, through all the doses (in unlimited growth, the precursor's) of the last cycle, or of most of the last ones where they swing. One usually is after some dose, so a real film may be impure. Growth doesn't count as self-limited where a longer dose of the precursor, or of a co-reactant with Al or Zn, was found to raise the deposit steeply, to several layers. All four functionals put every checked deposition from a halide, a carbonyl or RuO4 too far uphill, by about half of its enthalpy's mean size, so a lack of growth, or etching, may be false even where they agree. This model missed our pass mark against published processes (70% of each outcome right, and temperatures within 50 K, better than guessing their median and 75% in order). So did an earlier version, whose cases guided its changes. It ran at its own doses, on flat faces, and is fitted to no case, but wasn't built blind to any. Growth counted, self-limited or not, at any temperature that the paper tried, unless one foreign solid stayed favoured. The figures are rev-vdW-DF2's. Its new cases are too few for a pass. Of 6 processes that grew the metal, it grew it in 3, but all of those are just old cases with one more dose. In 6 that grew an oxide or a nitride, it grew no metal, but nothing else either. For 7 precursors, its temperatures of decomposition were a mean 219 K from the published ones (42% of the absolute temperature; +162 K with its sign), or 120 K (23%; +40 K) if their carbon can become graphite, against 85 K for guessing their median. Many of the published ones are only upper bounds, and one is disputed. On the old cases, which are no test of the changes, it grew the metal in 19 of the 24 that did (RPBE in 4, and rev-vdW-DF2 in 2 if every adsorbate crowds every other), and wrongly in 3 of the 11 that didn't. It was off by 78 K (16%; +58 K) in 18 lowest reported temperatures of growth, against 47 K for guessing, and by 267 K (50%; +255 K) in 8 of decomposition, or 126 K (24%; +37 K) with graphite, against 86 K. Temperatures outside 50 to 650 °C count as those ends, and without graphite 9 of the 15 precursors didn't decompose below 650 °C. Most of the processes that grew the metal burn the ligands of Ru, Rh or Ir, and none confirms the model's growth from a chloride, or of a silicide or an aluminide. The model also missed our pass mark on published processes for Co, Cu, Ni, Pt, W and four nitrides, with no silicide or aluminide among them. They were listed beforehand, but the model was then changed after runs on closely related cycles, and a few weren't calculated. In rev-vdW-DF2 it grew the metal in 13 of 15 that did (7 if every adsorbate crowds every other, and 4 in RPBE), though two of those were only a Cu precursor's own decomposition. The count stayed at 13 until more of nitrogen's steps were added, which made it 14, but that came after these results had been seen, so the gain is no test. It grew the metal in just 2 of 12 more that had been set aside as poorer tests. It grew a conducting nitride in 2 of 10 that did, and only from 450 °C. Of 28 that gave an oxide, another nitride or nothing, it wrongly grew the conductor in 11 (4 with that crowding), and nothing in 14. With O₂ or O₃ as the only co-reactant, all 12 processes of Co, Cu, Ni and W really gave oxides, but it gave the metal in 7. It was off by a mean 122 K (23% of the absolute temperature; +89 K with its sign) in 11 lowest reported temperatures of growth, most of all on the nitrides, against 79 K for guessing their median. In 11 temperatures of decomposition, many only bounds and none on Cu or Ni, it was off by 264 K (51%; +264 K), or 135 K (26%; +84 K) with graphite, against 66 K. Those figures count as 650 °C the 2 that didn't grow below that, and the 7 that didn't decompose (1 with graphite)."], "members": [{"member": "W(110)", "note": "With shared crowding, 0 K. At 300 °C rev-vdW-DF2 favours solid WSi2 after SiH4, by 0.75 eV an atom. The model keeps such atoms on top, for another dose to remove, so a real film may be less pure, or that solid. SiO or WO2F2 leaves as fast as its vapour pressure in the model allows at 100 to 150 and 550 to 650 °C in rev-vdW-DF2; 200 to 275 °C in r²SCAN+rVV10; 150 to 225 and 550 to 650 °C in optB88-vdW. That rate is an upper bound, and the pressure can be several powers of ten off, so any etching, onset or end of growth there is unsure. At 100 to 125 °C in rev-vdW-DF2 the cycles don't settle, but swing, and their mean is given. Such swings need the model's uniform layer, and may not be real. Near or below the simulated amounts of O*, DFT's layers rebuild the face or react, so their saturation is unsure, and a real face may go on reacting.", "rev-vdW-DF2": 250.0, "r²SCAN+rVV10": 150.0, "optB88-vdW": 200.0, "RPBE": 250.0}, {"member": "tetragonal WSi₂(112)", "note": "SiO leaves as fast as its vapour pressure in the model allows at 550 to 600 °C in rev-vdW-DF2; 550 to 650 °C in optB88-vdW. That rate is an upper bound, and the pressure can be several powers of ten off, so any etching, onset or end of growth there is unsure. Near or below the simulated amounts of F*, O* and Si*, DFT's layers rebuild the face or react, so their saturation is unsure, and a real face may go on reacting.", "rev-vdW-DF2": 0.0, "r²SCAN+rVV10": 0.0, "optB88-vdW": 0.0, "RPBE": 0.0}], "agreement": {"margin": 25.0, "all methods but RPBE": {"on_each_member's_sign": {"agree": 1, "disagree": 0, "too_close_to_tell": 1}, "on_each_pair's_order": {"agree": 1, "disagree": 0}}, "all methods": {"on_each_member's_sign": {"agree": 1, "disagree": 0, "too_close_to_tell": 1}, "on_each_pair's_order": {"agree": 1, "disagree": 0}}, "r²SCAN+rVV10 against rev-vdW-DF2": {"on_each_member's_sign": {"agree": 1, "disagree": 0, "too_close_to_tell": 1}, "on_each_pair's_order": {"agree": 1, "disagree": 0}, "mean_difference": -50.0, "mean_absolute_difference_as_percent_of_the_mean_size": 40.0, "mean_absolute_difference_in_changes_between_members_as_percent_of_their_mean_size": 40.0}, "optB88-vdW against rev-vdW-DF2": {"on_each_member's_sign": {"agree": 1, "disagree": 0, "too_close_to_tell": 1}, "on_each_pair's_order": {"agree": 1, "disagree": 0}, "mean_difference": -25.0, "mean_absolute_difference_as_percent_of_the_mean_size": 20.0, "mean_absolute_difference_in_changes_between_members_as_percent_of_their_mean_size": 20.0}, "RPBE against rev-vdW-DF2": {"on_each_member's_sign": {"agree": 1, "disagree": 0, "too_close_to_tell": 1}, "on_each_pair's_order": {"agree": 1, "disagree": 0}, "mean_difference": 0.0, "mean_absolute_difference_as_percent_of_the_mean_size": 0.0, "mean_absolute_difference_in_changes_between_members_as_percent_of_their_mean_size": 0.0}}}]}